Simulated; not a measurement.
{"title": "Cr dissolved in ordered TiTaN₂", "series": ["Cr in conducting nitrides, between the sites", "Cr in conducting nitrides, on a metal's site", "Guests in ordered TiTaN₂, between the sites", "Guests in ordered TiTaN₂, on the Ta site", "Guests in ordered TiTaN₂, on the Ti site"], "method": "Plane-wave PAW DFT in our DFT code, in a neutral periodic cell of the ideal crystal, of fixed size, at 0 K, with no zero-point energy or spin–orbit coupling. The learned potential PET-OMat-S 1.0 proposed starting structures, and gives none of the values. r²SCAN relaxed them with quicker settings: a 2×2×2 k-mesh, a smearing of 0.2 eV, coarser grids, larger cores for a host's late metals, and plane waves that fade out around 390 eV. r²SCAN's energies are single points at those structures, on a 6×6×6 mesh (interpolated from a coarser one) with that cutoff at 510 eV and a search for lower electronic and magnetic states, and are extrapolated from a smearing of 0.1 eV to none. PBEsol, RPBE and optB86b-vdW gave single points on the coarse mesh, with spin only where r²SCAN has moments and with those structures stretched to each one's own lattice, and take r²SCAN's correction for the mesh. Tantalum has 13 valence electrons.", "definitions": "A solution energy is that of putting one guest atom in the crystal, and is positive where that costs energy. The guest comes from body-centred cubic Cr, begun antiferromagnetic, whose atoms' moments, in μB, are 2.5 in r²SCAN, 0.0 in PBEsol, 1.4 in RPBE and 0.8 in optB86b-vdW. A removed host atom joins its own pure element (hexagonal close-packed Ti; body-centred cubic Ta; N₂ gas), so energies for different sites aren't for one equilibrium. A relaxation volume is by how much the defect would swell the crystal at a fixed shape (which the bulk modulus also assumes), from the cell's pressure. The strain energy is roughly what that swelling would take off the solution energy, and hasn't been taken off.", "known_errors": "These solution energies haven't been checked against measurements. In tests, a final mesh 1.6 times as dense moved 9 solution energies by 0.03 eV on average (0.9% of their size, and 0.06 eV at most). Cells of twice the size moved 15 solution energies by 0.05 eV on average (1.4% of their size, and 0.19 eV at most). VASP in our DFT code's place moved 9 solution energies by 0.01 eV on average (0.3% of their size, and 0.03 eV at most).", "host": {"name": "ordered TiTaN₂", "structure": "rock salt with its two metals in the γ-LiFeO₂ order, as a model of the random alloy", "space_group": "I4_1/amd (141)", "r²SCAN lattice constants, Å": [4.319, 4.319, 8.647], "r²SCAN bulk modulus, GPa": 322, "supercell": "128 sites, at least 12.22 Å from their images", "formation energy, eV per atom": {"r²SCAN": -1.5, "PBEsol": -1.53, "RPBE": -1.12, "optB86b-vdW": -1.53}, "r²SCAN mean Bader charges, e": {"Ti": 1.74, "Ta": 2.06, "N": -1.9}}, "sites": {"on the Ti site": {"solution energy, eV": {"against pure Ti": {"r²SCAN": 2.4, "PBEsol": 3.1, "RPBE": 2.64, "optB86b-vdW": 2.96}}, "agreement": "r²SCAN, PBEsol, RPBE and optB86b-vdW put it from 2.40 to 3.10 eV, a spread of 29% of r²SCAN's value.", "in r²SCAN": {"guest's nearest atoms' distances, Å": {"N": [2.08, 2.08, 2.1, 2.12, 2.12, 2.12]}, "guest's Bader charge, e": 1.55, "guest's Bader volume, Å³": 7.9, "guest's moment, μB": 2.48, "relaxation volume, Å³": 0.0, "those distances in the perfect crystal, Å": {"N": [2.14, 2.14, 2.16, 2.16, 2.16, 2.16]}, "guest's distance from the site, Å": 0.01, "largest move of a host atom, Å": 0.08, "strain energy of the fixed cell, eV": 0.0, "atoms around the guest (x y z from it, Å)": "N 0.00 -2.08 0.01; N 0.00 2.08 0.01; N 0.00 0.00 -2.10; N 0.00 0.00 2.12; N 2.12 0.00 0.01; N -2.12 0.00 0.01; Ti -2.17 -0.01 -2.16; Ti 2.18 0.00 -2.16; Ti 0.01 2.19 2.19; Ti 0.00 -2.19 2.18; Ta 2.16 2.21 0.02; Ta 2.17 -2.21 0.02; Ta -2.16 -2.22 0.02; Ta -2.17 2.21 0.02; Ta -2.19 0.00 2.20; Ta 2.18 0.00 2.20; Ta 0.00 -2.21 -2.19; Ta 0.00 2.22 -2.19"}}, "on the Ta site": {"solution energy, eV": {"against pure Ta": {"r²SCAN": 0.73, "PBEsol": 1.55, "RPBE": 1.13, "optB86b-vdW": 1.36}}, "agreement": "r²SCAN, PBEsol, RPBE and optB86b-vdW put it from 0.73 to 1.55 eV, a spread of 112% of r²SCAN's value.", "in r²SCAN": {"guest's nearest atoms' distances, Å": {"N": [2.06, 2.06, 2.11, 2.12, 2.12, 2.15]}, "guest's Bader charge, e": 1.54, "guest's Bader volume, Å³": 7.9, "guest's moment, μB": 2.38, "relaxation volume, Å³": -2.5, "those distances in the perfect crystal, Å": {"N": [2.16, 2.16, 2.16, 2.16, 2.19, 2.19]}, "guest's distance from the site, Å": 0.01, "largest move of a host atom, Å": 0.1, "strain energy of the fixed cell, eV": 0.0, "atoms around the guest (x y z from it, Å)": "N 0.00 -2.06 -0.03; N 0.00 2.06 -0.03; N 2.11 0.00 0.00; N 0.01 0.00 2.12; N -2.12 0.00 0.01; N -0.01 0.00 -2.15; Ti -2.15 0.00 2.11; Ti 2.19 0.00 2.09; Ta 2.15 0.00 -2.16; Ta -2.16 0.00 -2.15; Ti -0.01 2.21 -2.10; Ti -0.01 -2.21 -2.10; Ta -0.02 -2.20 2.11; Ta -0.02 2.20 2.11; Ti 2.13 -2.19 0.00; Ti 2.13 2.19 0.00; Ti -2.13 -2.20 -0.01; Ti -2.13 2.20 -0.01"}}, "added, as an interstitial": {"solution energy, eV": {"r²SCAN": 6.14, "PBEsol": 6.51, "RPBE": 5.99, "optB86b-vdW": 6.21}, "agreement": "r²SCAN, PBEsol, RPBE and optB86b-vdW put it from 5.99 to 6.51 eV, a spread of 8% of r²SCAN's value.", "in r²SCAN": {"form": "The guest lies off the sites, 1.04 Å from the nearest. Empty or shared site: Ti (1.0 Å from the guest). An atom of Ti (2.1 Å from the guest) lies off the sites, 1.95 Å from an atom of N.", "guest's nearest atoms' distances, Å": {"N": [1.91, 1.92, 1.95], "Ti": [2.07, 2.4], "Ta": [2.46, 2.46]}, "guest's Bader charge, e": 0.47, "guest's Bader volume, Å³": 9.3, "guest's moment, μB": 0.0, "relaxation volume, Å³": 18.1, "atoms around the guest (x y z from it, Å)": "N 0.53 -0.48 -1.78; N -1.80 -0.47 0.47; N 0.52 1.80 0.53; Ti 1.18 -1.19 1.21; Ti -1.64 -0.59 -1.66; Ta -1.65 1.70 0.65; Ta 0.67 1.69 -1.65; N -1.59 1.67 -1.62; Ta -1.41 -2.58 0.62; Ta 0.60 -2.59 -1.42; Ti 2.62 -0.58 -1.39; Ta -1.42 -0.60 2.60; Ti 0.60 1.47 2.61; Ta 2.64 1.45 0.60; N 0.71 -0.65 3.02; N 3.04 -0.68 0.70; N 0.72 -3.04 0.71", "strain energy of the fixed cell, eV": 0.25}}}, "run_times": ["r²SCAN relaxation of the perfect supercell, in our DFT code (128 atoms): 82 s on 16 vCPUs (AMD EPYC).", "r²SCAN single points at the full cutoff, on the fine mesh with a search for lower electronic states, and on the coarse mesh, in our DFT code (128 atoms): 733 s on 32 vCPUs (AMD EPYC).", "single points in PBEsol, RPBE, optB86b-vdW, in our DFT code (128 atoms): 118 s on 8 vCPUs (AMD EPYC).", "relaxations of a reference crystal or molecule in each functional, in our DFT code, 10 runs (1 to 8 atoms): 5 to 110 s each on 8 vCPUs (AMD EPYC).", "a search for single sites' forms with the learned potential PET-OMat-S 1.0, which only proposes structures, 2 runs (128 atoms): 132 to 163 s each on 4 vCPUs (AMD EPYC).", "r²SCAN relaxations of one site, in our DFT code, 2 runs (128 atoms): 722 to 1,209 s each on 8 vCPUs (AMD EPYC 9755).", "r²SCAN single points at the full cutoff, on the fine mesh with a search for lower electronic states, and on the coarse mesh, in our DFT code, 6 runs (128 to 129 atoms): 35 to 47 s each on one H100.", "single points in PBEsol, RPBE, optB86b-vdW, in our DFT code, 3 runs (128 to 129 atoms): 26 to 30 s each on one H100.", "a search for forms and paths with the learned potential PET-OMat-S 1.0, which only proposes structures (129 atoms): 920 s on 8 vCPUs (Intel Xeon).", "a stretch of the search for the lowest path, which is many r²SCAN relaxations and elastic bands, in our DFT code (129 atoms): 443 s on one H100."]}